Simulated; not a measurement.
{"material": "P4₂/mnm CoF₂(110) on I-42d AgAlS₂(110)", "family": "junctions of semiconductors and insulators", "design": {"substrate": "AgAlS2", "film": "CoF2", "fit": 1}, "method": "One abrupt interface between two stoichiometric slabs in vacuum, at 0 K, with the film strained to the substrate. Indices are on the axes of each space group's standard setting. Each crystal was relaxed beforehand in r²SCAN+rVV10 in VASP. The learned potential PET-MAD ranked its faces and endings, and with D3 chose the arrangement, and but for magnetic metals and some other magnets set the film's thinning and inner displacements and each slab's far face, which DFT holds as they are. r²SCAN+rVV10 in our DFT code (PAW, 480 eV, dipole correction) relaxed up to 6 Å on each side of the interface, and the same atoms of each slab alone, for up to three pairs of endings. The values are those of the pair with the highest work of separation less the cost of its two cuts, which is the potential's less what the bare slabs gain in DFT. Band edges are those of the unstrained bulk crystals in HSE06, plus any spin–orbit shift from r²SCAN in VASP, lined up by the atoms' potentials in each slab's middle, and followed to the interface along any field there.", "check_against_measurements": {"summary": "The valence offsets were compared with published measurements on 103 pairs, whatever face was measured, and the conduction offsets on 40, many of them derived from measured gaps. They were 0.91 and 0.93 eV off (root mean square). Half of the valence offsets were within 0.38 eV, but 19 missed by over 1 eV, and the worst by 3.9 eV. Sorted afterwards, those with a face that is said to be made neutral by a partly filled plane, or with a warning of a field, did no better than predicting no change, and those with a gap of over 6 eV were about 1.2 eV off. The work and the dipole are unchecked. About a fifth of the library was added after this comparison: most of its magnets, ordered alloys and semimetals, every crystal of over 24 atoms, and those with Pr, Nd or a noble gas.", "properties": {"valence offset": {"bar": "missed, with a mean error in a change of 0.92 eV, against a bar of 0.35 and 1.76 for predicting no change", "least_change_taken_as_resolved": "0.95 eV"}, "conduction offset": {"bar": "missed, with a mean error in a change of 0.70 eV, against a bar of 0.35 and 1.42 for predicting no change", "least_change_taken_as_resolved": "0.95 eV"}}}, "known_limit": "Our DFT code often warns that a k-mesh, which is shifted off Γ, lacks the crystal's symmetry. For 107 bulk crystals with that warning, the HSE06 gaps were within 0.1 eV of VASP's. Its effect on the slabs is untested.", "warnings": ["HSE06 can miss a magnet's gap by over 1 eV. It makes those of iron(III)'s and chromium(III)'s oxides too wide, and those of manganese(II)'s compounds too narrow.", "Nothing tests how far the two crystals would react in time, or whether this interface could be grown. Other faces, endings or oxygen contents can give very different values."], "caution": "Some of these results are doubtful; see the notes after them.", "substrate": {"formula": "AgAlS2", "space_group": "I-42d", "lattice_lengths_A": [5.707, 5.707, 10.278], "face": "(110)", "cells_in_the_ending": 1, "outer_planes_before_relaxing": "AgAlS, S at 0.4 Å, AgAlS at 2.1 Å, S at 2.4 Å", "on_the_relaxed_bare_face": "each element's outermost atom lies at a depth of 0.0 Å for S, 1.0 Å for Ag and 1.0 Å for Al", "hse06_gap_eV": 3.19, "r2scan_rvv10_gap_without_spin_orbit_coupling_eV": 2.51, "spin_orbit_coupling_included": true, "bare_ionisation_energy_eV": 6.93, "bare_electron_affinity_eV": 3.74}, "film": {"formula": "CoF2", "space_group": "P4_2/mnm", "lattice_lengths_A": [4.632, 4.632, 3.179], "face": "(110)", "cells_in_the_ending": 1, "outer_planes_before_relaxing": "F, Co₂F₂ at 1.3 Å, F at 2.6 Å", "on_the_relaxed_bare_face": "each element's outermost atom lies at a depth of 0.0 Å for F and 1.1 Å for Co", "space_group_note": "The group is that without the spins. The cell was relaxed in a magnetic order of lower symmetry.", "note": "The lattice lengths are the unstrained crystal's, and the bare levels the strained film's.", "hse06_gap_eV": 4.97, "r2scan_rvv10_gap_without_spin_orbit_coupling_eV": 1.71, "spin_orbit_coupling_included": false, "bare_ionisation_energy_eV": 7.97, "bare_electron_affinity_eV": 3.0}, "fit": "4 cells of CoF₂(110) on 2 of AgAlS₂(110), with [001] along [1-11], in 83.0 Å² and 216 atoms; the film is strained by +2.9% and −3.1% in the plane and −0.6% along its normal", "values": {"valence_offset_eV": -1.17, "conduction_offset_eV": 0.61, "work_of_separation_J_per_m2": 0.95, "shortest_distance_across_A": 1.76, "interface_dipole_eV": -0.13, "alignment": "straddling (type I), with the lower conduction edge in AgAlS₂ and the higher valence edge in AgAlS₂"}, "standard_errors": {}, "definitions": {"valence_offset_eV": "The film's valence edge less the substrate's.", "conduction_offset_eV": "The film's conduction edge less the substrate's.", "work_of_separation_J_per_m2": "The energy to part the interface into two relaxed slabs, with the film still strained.", "shortest_distance_across_A": "The shortest distance between an atom of the substrate and one of the film.", "interface_dipole_eV": "How far joining raises the film's levels against the substrate's, from where a common vacuum level puts them."}, "search": ["the learned potential PET-MAD, with D3's dispersion, relaxed 32 placings, and has a work of separation of 1.03 J/m² for this one", "AgAlS₂ ends, before relaxing and in one cell of its face, in AgAlS, S at 0.4 Å, AgAlS at 2.1 Å, S at 2.4 Å", "CoF₂ ends, before relaxing and in one cell of its face, in F, Co₂F₂ at 1.3 Å, F at 2.6 Å", "the potential has no spin, and was given Zn in place of Co"], "other_endings": [], "bonding": "shortest distance across 1.76 Å (F–Al, the film's atom first); contacts within 1.17 times their covalent radii and 0.7 Å of both atoms' shortest: F–Al 3.6 per nm² at 1.76–1.82 Å, Co–S 3.6 per nm² at 2.30–2.41 Å", "magnetism": ["bulk CoF₂ is antiferromagnetic, with 2.7 µB on Co, which came lowest from 7 collinear starts in VASP's r²SCAN before it was relaxed; longer and non-collinear orders weren't tried, and the real crystal's may differ", "in our DFT code's spheres, which differ from VASP's, its magnetic atoms nearest the interface have 2.5 µB on Co, against 2.6 µB on Co at the bare face; inside the slab they have 2.6 µB on Co", "CoF₂'s cells are counted as magnetic ones, and its slab's moments needn't cancel", "with spins started as in the bulk, the joined cell has 0.0 µB, and its parts 0.0"], "moments_of_the_structures_atoms_bohr_magnetons": [-0.0, 0.0, -0.0, 0.0, -0.0, -0.0, 0.0, -0.0, 0.0, -0.0, 0.0, -0.0, -0.0, 0.0, -0.0, -0.0, -0.0, -0.0, -0.0, 0.0, -0.0, -0.0, 0.0, -0.0, 0.0, 0.0, -0.0, -0.0, 0.0, 0.01, -0.0, 0.0, -0.06, 0.01, -0.0, 0.05, 0.0, -0.0, 0.0, 0.0, 0.0, -0.0, 0.0, -0.0, 0.0, 0.0, 0.0, -0.0, 0.0, 0.0, -0.0, 0.0, -0.0, -0.0, 0.0, 0.0, 0.0, -0.0, 0.0, -0.0, 0.0, 0.0, 0.0, -0.0, -0.0, 0.01, -0.0, 0.0, -0.0, -0.01, 0.0, 0.03, -0.09, 2.53, -2.57, 0.03, 0.03, 0.0, 0.0, 2.58, -2.55, 0.01, 0.01, -0.02, -0.02, 2.58, -2.56, 0.02, 0.02, -0.02, -0.02, 2.58, -2.55, 0.02, 0.02, -0.02, -0.02, 2.58, -2.55, 0.02, 0.02, -0.02, -0.01, 2.55, -2.49, 0.01, 0.02, -0.03, -0.09, 2.53, -2.57, 0.03, 0.03, 0.0, 0.0, 2.58, -2.55, 0.01, 0.01, -0.02, -0.02, 2.58, -2.56, 0.02, 0.02, -0.02, -0.02, 2.58, -2.55, 0.02, 0.02, -0.02, -0.02, 2.55, -2.55, 0.02, 0.02, -0.01, -0.02, 2.56, -2.56, 0.02, 0.02, -0.1, -0.09, 2.53, -2.57, 0.03, 0.03, 0.0, 0.0, 2.58, -2.55, 0.01, 0.01, -0.02, -0.02, 2.58, -2.56, 0.02, 0.02, -0.02, -0.02, 2.58, -2.55, 0.02, 0.02, -0.02, -0.02, 2.54, -2.55, 0.02, 0.01, -0.01, 0.0, 2.54, -2.52, 0.02, 0.04, -0.05, -0.09, 2.53, -2.57, 0.03, 0.03, 0.0, 0.0, 2.58, -2.55, 0.01, 0.01, -0.02, -0.02, 2.58, -2.56, 0.02, 0.02, -0.02, -0.02, 2.58, -2.55, 0.02, 0.02, -0.02, -0.02, 2.58, -2.56, 0.02, 0.02, -0.03, -0.03, 2.57, -2.53, 0.03, 0.02, -0.03], "structure": {"cell_A": [[6.534, 0.0, 0.0], [-3.098, 12.696, 0.0], [0.0, 0.0, 50.4]], "symbols": "S Ag Al S S Ag Al S S Ag Al S S Ag Al S S Ag Al S S Ag Al S S Ag Al S S Ag Al S S Ag Al S S Ag Al S S Ag Al S S Ag Al S S Ag Al S S Ag Al S S Ag Al S S Ag Al S S Ag Al S S Ag Al S F Co Co F F F F Co Co F F F F Co Co F F F F Co Co F F F F Co Co F F F F Co Co F F F F Co Co F F F F Co Co F F F F Co Co F F F F Co Co F F F F Co Co F F F F Co Co F F F F Co Co F F F F Co Co F F F F Co Co F F F F Co Co F F F F Co Co F F F F Co Co F F F F Co Co F F F F Co Co F F F F Co Co F F F F Co Co F F F F Co Co F F F F Co Co F F F", "substrate_atoms": 72, "positions_from_the_learned_potential_A": [[4.64, 3.83, 6.59], [-2.85, 12.34, 7.57], [2.97, 3.0, 7.64], [2.46, 0.88, 7.26], [1.52, 4.04, 8.97], [5.51, 3.28, 8.89], [1.73, 6.29, 9.11], [5.39, 0.72, 9.36], [2.16, 0.62, 10.97], [2.5, 3.14, 11.17], [0.01, 0.0, 11.16], [4.87, 4.1, 11.29], [5.63, 0.93, 12.99], [1.72, 6.35, 13.17], [5.76, 3.17, 13.17], [1.37, 3.83, 13.34], [4.64, 3.83, 15.01], [0.0, 0.0, 15.18], [2.49, 3.17, 15.18], [2.37, 0.93, 15.36], [1.59, 4.11, 17.02], [-0.77, 3.17, 17.2], [1.72, 6.35, 17.2], [5.41, 0.65, 17.38], [2.17, 0.6, 19.08], [2.53, 3.13, 19.26], [6.53, 0.0, 19.24], [4.9, 4.08, 19.39], [5.7, 0.9, 21.13], [3.27, 0.08, 21.43], [-0.66, 3.14, 21.22], [1.48, 3.74, 21.51], [4.61, 3.92, 22.9], [-2.41, 12.41, 23.15], [2.35, 3.21, 23.61], [2.69, 0.98, 23.78], [3.09, 10.18, 6.59], [-1.3, 5.99, 7.57], [1.42, 9.35, 7.64], [0.91, 7.22, 7.26], [-0.03, 10.39, 8.97], [3.97, 9.62, 8.89], [0.18, 12.64, 9.11], [3.84, 7.07, 9.36], [0.61, 6.97, 10.97], [0.96, 9.49, 11.17], [-1.54, 6.35, 11.16], [3.32, 10.44, 11.29], [4.08, 7.28, 12.99], [0.17, 12.7, 13.17], [4.21, 9.52, 13.17], [-0.18, 10.18, 13.34], [3.09, 10.18, 15.01], [-1.55, 6.35, 15.18], [0.94, 9.52, 15.18], [0.82, 7.28, 15.36], [0.04, 10.46, 17.02], [-2.32, 9.52, 17.2], [0.17, 12.7, 17.2], [3.87, 7.0, 17.38], [0.58, 7.0, 19.07], [0.77, 9.54, 19.35], [4.97, 6.32, 19.22], [3.17, 10.46, 19.23], [3.84, 7.27, 20.94], [1.52, 6.26, 21.42], [3.94, 9.52, 21.12], [-0.48, 10.21, 21.45], [2.7, 10.38, 22.69], [-1.2, 6.33, 22.66], [0.75, 9.48, 23.21], [0.77, 7.3, 23.67], [0.48, 7.11, 43.81], [0.43, 3.94, 42.44], [-1.16, 7.11, 42.72], [-1.19, 5.11, 42.65], [5.31, 2.76, 42.65], [0.47, 7.11, 41.26], [0.43, 3.93, 40.5], [0.47, 7.11, 39.29], [5.33, 3.93, 39.2], [5.29, 2.0, 39.24], [-1.18, 5.87, 39.24], [0.42, 3.93, 37.96], [0.47, 7.11, 37.27], [0.42, 3.93, 35.99], [-1.17, 7.11, 35.99], [-1.2, 5.17, 35.99], [5.31, 2.7, 35.98], [0.47, 7.11, 34.71], [0.42, 3.94, 34.01], [0.47, 7.11, 32.73], [5.32, 3.94, 32.73], [5.29, 2.0, 32.73], [-1.18, 5.87, 32.73], [0.42, 3.93, 31.45], [0.47, 7.11, 30.75], [0.37, 3.93, 29.46], [-1.13, 7.12, 29.49], [-1.18, 5.2, 29.56], [5.32, 2.69, 29.52], [0.47, 7.09, 28.04], [0.28, 4.05, 27.44], [0.55, 7.1, 26.04], [5.4, 3.86, 25.11], [5.36, 2.05, 25.83], [-1.25, 5.71, 25.75], [0.86, 3.68, 24.45], [0.39, 0.76, 43.81], [3.78, 10.29, 42.44], [5.29, 0.76, 42.72], [2.16, 11.46, 42.65], [2.13, 9.11, 42.65], [0.38, 0.76, 41.26], [3.78, 10.28, 40.5], [0.38, 0.76, 39.29], [2.14, 10.28, 39.2], [2.11, 8.35, 39.24], [2.17, 12.21, 39.24], [3.78, 10.28, 37.96], [0.38, 0.76, 37.27], [3.78, 10.28, 35.99], [5.28, 0.76, 35.99], [2.15, 11.52, 35.99], [2.13, 9.05, 35.98], [0.38, 0.76, 34.71], [3.78, 10.28, 34.01], [0.38, 0.76, 32.73], [2.14, 10.28, 32.73], [2.11, 8.35, 32.73], [2.17, 12.22, 32.73], [3.78, 10.28, 31.45], [0.38, 0.76, 30.75], [3.79, 10.29, 29.54], [5.25, 0.76, 29.52], [2.13, 11.51, 29.44], [2.12, 9.02, 29.44], [0.3, 0.7, 28.24], [3.79, 10.25, 27.61], [0.33, 0.74, 26.3], [2.32, 10.31, 26.22], [2.3, 8.35, 26.1], [2.13, 12.27, 26.0], [3.96, 10.41, 25.13], [3.74, 7.11, 43.81], [3.7, 3.94, 42.44], [2.11, 7.11, 42.72], [2.08, 5.11, 42.65], [2.04, 2.76, 42.65], [3.73, 7.11, 41.26], [3.69, 3.93, 40.5], [3.73, 7.11, 39.29], [2.06, 3.93, 39.2], [2.02, 2.0, 39.24], [2.09, 5.87, 39.24], [3.69, 3.93, 37.96], [3.73, 7.11, 37.27], [3.69, 3.93, 35.99], [2.1, 7.11, 35.99], [2.07, 5.17, 35.99], [2.05, 2.7, 35.98], [3.73, 7.11, 34.71], [3.69, 3.94, 34.01], [3.73, 7.11, 32.73], [2.06, 3.94, 32.73], [2.03, 2.0, 32.73], [2.09, 5.87, 32.73], [3.69, 3.93, 31.45], [3.73, 7.11, 30.75], [3.73, 3.95, 29.51], [2.09, 7.09, 29.49], [2.04, 5.16, 29.36], [2.02, 2.71, 29.34], [3.77, 7.07, 28.23], [3.81, 4.0, 27.57], [3.81, 6.98, 26.3], [2.07, 3.96, 26.83], [1.84, 2.02, 26.47], [2.17, 5.86, 26.16], [3.17, 3.75, 25.1], [3.66, 0.76, 43.81], [0.51, 10.29, 42.44], [2.02, 0.76, 42.72], [-1.1, 11.46, 42.65], [-1.14, 9.11, 42.65], [3.65, 0.76, 41.26], [0.51, 10.28, 40.5], [3.65, 0.76, 39.29], [-1.12, 10.28, 39.2], [-1.16, 8.35, 39.24], [-1.09, 12.21, 39.24], [0.51, 10.28, 37.96], [3.65, 0.76, 37.27], [0.51, 10.28, 35.99], [2.02, 0.76, 35.99], [-1.11, 11.52, 35.99], [-1.13, 9.05, 35.98], [3.65, 0.76, 34.71], [0.51, 10.28, 34.01], [3.65, 0.76, 32.73], [-1.12, 10.28, 32.73], [-1.16, 8.35, 32.73], [-1.09, 12.22, 32.73], [0.51, 10.28, 31.45], [3.65, 0.76, 30.75], [0.54, 10.27, 29.47], [2.03, 0.77, 29.45], [-1.06, 11.53, 29.4], [-1.08, 9.05, 29.4], [3.71, 0.81, 28.07], [0.62, 10.23, 27.37], [3.53, 0.83, 26.07], [-1.1, 10.24, 26.37], [-1.17, 8.23, 26.15], [-1.14, 12.22, 26.39], [0.39, 10.26, 24.71]], "relaxed_positions_A": [[4.64, 3.83, 6.59], [-2.85, 12.34, 7.57], [2.97, 3.0, 7.64], [2.46, 0.88, 7.26], [1.52, 4.04, 8.97], [5.51, 3.28, 8.89], [1.73, 6.29, 9.11], [5.39, 0.72, 9.36], [2.16, 0.62, 10.97], [2.5, 3.14, 11.17], [0.01, 0.0, 11.16], [4.87, 4.1, 11.29], [5.63, 0.93, 12.99], [1.72, 6.35, 13.17], [5.76, 3.17, 13.17], [1.37, 3.83, 13.34], [4.64, 3.83, 15.01], [0.0, 0.0, 15.18], [2.49, 3.17, 15.18], [2.37, 0.93, 15.36], [1.59, 4.11, 17.02], [-0.77, 3.17, 17.2], [1.72, 6.35, 17.2], [5.41, 0.65, 17.38], [2.16, 0.61, 19.09], [2.51, 3.15, 19.24], [6.52, -0.01, 19.22], [4.9, 4.08, 19.39], [5.68, 0.89, 21.12], [3.23, 0.11, 21.42], [-0.65, 3.13, 21.19], [1.49, 3.74, 21.53], [4.64, 3.91, 22.9], [-2.48, 12.5, 23.07], [2.41, 3.21, 23.59], [2.63, 0.97, 23.83], [3.09, 10.18, 6.59], [-1.3, 5.99, 7.57], [1.42, 9.35, 7.64], [0.91, 7.22, 7.26], [-0.03, 10.39, 8.97], [3.97, 9.62, 8.89], [0.18, 12.64, 9.11], [3.84, 7.07, 9.36], [0.61, 6.97, 10.97], [0.96, 9.49, 11.17], [-1.54, 6.35, 11.16], [3.32, 10.44, 11.29], [4.08, 7.28, 12.99], [0.17, 12.7, 13.17], [4.21, 9.52, 13.17], [-0.18, 10.18, 13.34], [3.09, 10.18, 15.01], [-1.55, 6.35, 15.18], [0.94, 9.52, 15.18], [0.82, 7.28, 15.36], [0.04, 10.46, 17.02], [-2.32, 9.52, 17.2], [0.17, 12.7, 17.2], [3.87, 7.0, 17.38], [0.57, 7.01, 19.07], [0.75, 9.56, 19.34], [4.96, 6.32, 19.21], [3.16, 10.45, 19.25], [3.87, 7.26, 20.97], [1.51, 6.28, 21.37], [3.96, 9.51, 21.12], [-0.46, 10.23, 21.48], [2.74, 10.35, 22.74], [-1.17, 6.32, 22.7], [0.77, 9.47, 23.2], [0.8, 7.3, 23.69], [0.48, 7.12, 43.79], [0.43, 3.95, 42.42], [-1.15, 7.12, 42.7], [-1.18, 5.13, 42.62], [5.32, 2.77, 42.63], [0.47, 7.12, 41.24], [0.43, 3.95, 40.48], [0.47, 7.12, 39.27], [5.33, 3.95, 39.18], [5.3, 2.01, 39.21], [-1.17, 5.88, 39.22], [0.43, 3.94, 37.94], [0.47, 7.12, 37.24], [0.43, 3.95, 35.96], [-1.16, 7.12, 35.96], [-1.19, 5.18, 35.97], [5.32, 2.71, 35.96], [0.47, 7.12, 34.68], [0.43, 3.95, 33.99], [0.47, 7.12, 32.71], [5.33, 3.95, 32.71], [5.3, 2.01, 32.71], [-1.17, 5.88, 32.71], [0.43, 3.94, 31.43], [0.47, 7.12, 30.73], [0.38, 3.94, 29.44], [-1.14, 7.11, 29.45], [-1.19, 5.19, 29.58], [5.32, 2.7, 29.51], [0.46, 7.09, 28.09], [0.27, 4.07, 27.45], [0.52, 7.07, 26.04], [5.48, 3.87, 25.04], [5.38, 2.03, 25.8], [-1.22, 5.73, 25.76], [0.94, 3.71, 24.51], [0.4, 0.78, 43.79], [3.79, 10.3, 42.42], [5.3, 0.78, 42.7], [2.17, 11.47, 42.62], [2.13, 9.12, 42.63], [0.39, 0.78, 41.24], [3.78, 10.29, 40.48], [0.38, 0.77, 39.27], [2.15, 10.29, 39.18], [2.11, 8.36, 39.21], [2.18, 12.23, 39.22], [3.78, 10.29, 37.94], [0.39, 0.77, 37.24], [3.78, 10.29, 35.96], [5.29, 0.77, 35.96], [2.16, 11.53, 35.97], [2.14, 9.06, 35.96], [0.39, 0.77, 34.68], [3.78, 10.29, 33.99], [0.39, 0.77, 32.71], [2.15, 10.29, 32.71], [2.11, 8.36, 32.71], [2.18, 12.23, 32.71], [3.78, 10.29, 31.43], [0.39, 0.77, 30.73], [3.79, 10.29, 29.5], [5.27, 0.77, 29.46], [2.15, 11.51, 29.47], [2.14, 9.04, 29.47], [0.33, 0.7, 28.18], [3.78, 10.25, 27.57], [0.36, 0.71, 26.2], [2.25, 10.28, 26.2], [2.27, 8.3, 26.22], [2.12, 12.26, 26.05], [3.92, 10.39, 25.17], [3.75, 7.12, 43.79], [3.7, 3.95, 42.42], [2.11, 7.12, 42.7], [2.08, 5.13, 42.62], [2.05, 2.77, 42.63], [3.74, 7.12, 41.24], [3.7, 3.95, 40.48], [3.74, 7.12, 39.27], [2.06, 3.95, 39.18], [2.03, 2.01, 39.21], [2.09, 5.88, 39.22], [3.7, 3.94, 37.94], [3.74, 7.12, 37.24], [3.7, 3.95, 35.96], [2.1, 7.12, 35.96], [2.07, 5.18, 35.97], [2.05, 2.71, 35.96], [3.74, 7.12, 34.68], [3.7, 3.95, 33.99], [3.74, 7.12, 32.71], [2.06, 3.95, 32.71], [2.03, 2.01, 32.71], [2.09, 5.88, 32.71], [3.7, 3.94, 31.43], [3.74, 7.12, 30.73], [3.71, 3.95, 29.47], [2.09, 7.1, 29.45], [2.04, 5.17, 29.44], [2.03, 2.71, 29.34], [3.76, 7.08, 28.21], [3.78, 4.08, 27.56], [3.79, 6.95, 26.26], [2.04, 3.91, 26.72], [1.87, 1.98, 26.52], [2.13, 5.84, 26.17], [3.26, 3.73, 25.11], [3.66, 0.78, 43.79], [0.52, 10.3, 42.42], [2.03, 0.78, 42.7], [-1.1, 11.47, 42.62], [-1.13, 9.12, 42.63], [3.65, 0.78, 41.24], [0.52, 10.29, 40.48], [3.65, 0.77, 39.27], [-1.12, 10.29, 39.18], [-1.15, 8.36, 39.21], [-1.09, 12.23, 39.22], [0.51, 10.29, 37.94], [3.65, 0.77, 37.24], [0.51, 10.29, 35.96], [2.02, 0.77, 35.96], [-1.11, 11.53, 35.97], [-1.13, 9.06, 35.96], [3.65, 0.77, 34.68], [0.51, 10.29, 33.99], [3.65, 0.77, 32.71], [-1.12, 10.29, 32.71], [-1.15, 8.36, 32.71], [-1.09, 12.23, 32.71], [0.51, 10.29, 31.43], [3.65, 0.77, 30.73], [0.53, 10.28, 29.44], [2.03, 0.77, 29.4], [-1.08, 11.52, 29.44], [-1.09, 9.06, 29.44], [3.71, 0.8, 28.1], [0.6, 10.22, 27.41], [3.56, 0.83, 26.04], [-1.1, 10.23, 26.31], [-1.16, 8.22, 26.19], [-1.1, 12.2, 26.41], [0.45, 10.23, 24.76]], "largest_force_eV_per_A": 0.068}, "notes_on_the_results": {"warnings": ["Alone, the slab of CoF₂ has states deep in its gap, as a face that isn't fully reconstructed does. Its bare levels, the dipole and the work may therefore be far from a real surface's, and so may the line-up where the crystals hardly bond.", "CoF₂'s d shells can be filled in several ways of nearly equal energy, and no lower one was sought, in the bulk or in a slab. Its gap and the work are less sure for that."]}, "run_times": ["structure search with the learned potential PET-MAD and D3 (216 atoms): 978 s on 16 vCPUs (AMD EPYC).", "r²SCAN+rVV10 potentials and edges of a bulk crystal in our DFT code, 2 runs (6 to 8 atoms): 5 to 6 s each on 16 vCPUs (AMD EPYC).", "HSE06 band edges of a bulk crystal in our DFT code, 2 runs (6 to 8 atoms): 8 to 9 s each on 16 vCPUs (AMD EPYC).", "r²SCAN+rVV10 relaxation of a slab in our DFT code, 2 runs (216 atoms): 3,251 to 3,851 s each on 60 vCPUs (Intel Xeon).", "r²SCAN+rVV10 single point of a slab in our DFT code (216 atoms): 888 s on 60 vCPUs (Intel Xeon).", "r²SCAN+rVV10 relaxation of a slab in our DFT code, 2 runs (72 to 144 atoms): 53 to 3,546 s each on 16 vCPUs (AMD EPYC, Intel Xeon).", "r²SCAN+rVV10 single point of a slab in our DFT code, 2 runs (72 to 144 atoms): 51 to 795 s each on 16 vCPUs (Intel Xeon)."]}